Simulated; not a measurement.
{"material": "Pm-3m YZn(110) on F-43m AlSb(110)", "family": "metals on semiconductors and insulators", "design": {"substrate": "AlSb", "film": "YZn", "fit": 1}, "method": "One abrupt interface between two stoichiometric slabs in vacuum, at 0 K, with the film strained to the substrate. Indices are on the axes of each space group's standard setting. Each crystal was relaxed beforehand in r²SCAN+rVV10 in VASP. The learned potential PET-MAD ranked its faces and endings, and with D3 chose the arrangement, and but for magnetic metals and some other magnets set the film's thinning and inner displacements and each slab's far face, which DFT holds as they are. r²SCAN+rVV10 in our DFT code (PAW, 480 eV, dipole correction) relaxed up to 6 Å on each side of the interface, and the same atoms of each slab alone, for up to three pairs of endings. The values are those of the pair with the highest work of separation less the cost of its two cuts, which is the potential's less what the bare slabs gain in DFT. Band edges are those of the unstrained bulk crystals in HSE06, plus any spin–orbit shift from r²SCAN in VASP, lined up by the atoms' potentials in each slab's middle, and followed to the interface along any field there.", "check_against_measurements": {"summary": "The barriers were compared with published measurements on 249 pairs, whatever face was measured and with a pair's two barriers related by its measured gap, and were 0.45 eV off for electrons and 0.53 for holes (root mean square), with the largest misses on wide gaps. Their differences between two substrates under one metal beat predicting none, though for electrons only narrowly without the gaps of over 5 eV, but those between two metals on one substrate didn't: they were 0.44 eV off against 0.38, though 70% of those measured at 0.2 eV or more had the right sign. The works were compared with those of 62 pairs, mostly from liquid drops on ceramics or glass and then raised by 28% (the median by which the solid metals' calculated surface energies exceed their liquids' measured surface tensions), and were 0.76 J/m² too high on average, most of all on nitrides, SiC and diamond, and their differences were worse than predicting none (1.04 against 0.54 J/m²). The dipole is unchecked. Where two metals' barriers were calculated to differ by 0.65 eV or more, the measured difference was typically a third of that, so a ranking of metals is the calculation's, and may not hold in real contacts. The 25 electron barriers that were calculated at 0.6 eV or less, with 1.5 eV or more for holes, were 0.5 eV too low on average. About a fifth of the library was added after this comparison: most of its magnets, ordered alloys and semimetals, every crystal of over 24 atoms, and those with Pr, Nd or a noble gas. Eleven electron barriers with those metals, seven of them Cr's, were then 0.77 eV off, or 0.43 without Cr on BN, which was 2.2 eV too low. Three more were stopped unfinished.", "properties": {"electron barrier": {"bar": "missed, with an error in a change of substrate of 0.63 eV, against a bar of 0.40 and 1.31 for predicting no change", "least_change_taken_as_resolved": "0.65 eV"}, "hole barrier": {"bar": "missed, with an error in a change of substrate of 0.80 eV, against a bar of 0.40 and 1.71 for predicting no change", "least_change_taken_as_resolved": "0.8 eV"}}, "failed": {"a barrier's change between two metals on one substrate": "an error of 0.44 eV, against a bar of 0.40 and 0.38 for predicting no change", "work of separation": "an error in a change of 1.04 J/m², against a bar of 0.45 and 0.54 for predicting no change"}}, "known_limit": "Against measurements of liquid metals on crystals with a gap, this method's works of separation did worse than predicting no change. They are those of ideal, clean faces, and can be many times the measured ones, above all on diamond, SiC and nitrides. Our DFT code often warns that a k-mesh, which is shifted off Γ, lacks the crystal's symmetry. For 107 bulk crystals with that warning, the HSE06 gaps were within 0.1 eV of VASP's. Its effect on the slabs is untested.", "warnings": ["Nothing tests how far the two crystals would react in time, or whether this interface could be grown. Other faces, endings or oxygen contents can give very different values."], "substrate": {"formula": "AlSb", "space_group": "F-43m", "lattice_lengths_A": [6.165, 6.165, 6.165], "face": "(110)", "cells_in_the_ending": 1, "outer_planes_before_relaxing": "AlSb, AlSb at 2.2 Å", "on_the_relaxed_bare_face": "each element's outermost atom lies at a depth of 0.0 Å for Sb and 0.8 Å for Al", "hse06_gap_eV": 1.55, "r2scan_rvv10_gap_without_spin_orbit_coupling_eV": 1.45, "spin_orbit_coupling_included": true, "bare_ionisation_energy_eV": 5.07, "bare_electron_affinity_eV": 3.51}, "film": {"formula": "YZn", "space_group": "Pm-3m", "lattice_lengths_A": [3.553, 3.553, 3.553], "face": "(110)", "cells_in_the_ending": 1, "outer_planes_before_relaxing": "YZn, YZn at 2.5 Å", "on_the_relaxed_bare_face": "each element's outermost atom lies at a depth of 0.0 Å for Y and 0.1 Å for Zn", "note": "The lattice lengths are the unstrained crystal's, and the bare levels the strained film's.", "bare_work_function_eV": 3.72}, "fit": "3 cells of YZn(110) on 2 of AlSb(110), with [1-11] along [001], in 53.8 Å² and 74 atoms; the film is strained by +0.2% and +0.2% in the plane and +0.0% along its normal", "values": {"electron_barrier_eV": 0.83, "hole_barrier_eV": 0.72, "work_of_separation_J_per_m2": 1.82, "shortest_distance_across_A": 2.6, "interface_dipole_eV": -0.62}, "standard_errors": {}, "definitions": {"electron_barrier_eV": "The substrate's conduction edge less the Fermi level.", "hole_barrier_eV": "The Fermi level less the substrate's valence edge.", "work_of_separation_J_per_m2": "The energy to part the interface into two relaxed slabs, with the film still strained.", "shortest_distance_across_A": "The shortest distance between an atom of the substrate and one of the film.", "interface_dipole_eV": "How far joining raises the film's levels against the substrate's, from where a common vacuum level puts them."}, "search": ["the learned potential PET-MAD, with D3's dispersion, relaxed 32 placings, and has a work of separation of 1.85 J/m² for this one", "AlSb ends, before relaxing and in one cell of its face, in AlSb, AlSb at 2.2 Å", "YZn ends, before relaxing and in one cell of its face, in YZn, YZn at 2.5 Å"], "other_endings": [], "bonding": "shortest distance across 2.60 Å (Zn–Al, the film's atom first); contacts within 1.17 times their covalent radii and 0.7 Å of both atoms' shortest: Zn–Al 3.7 per nm² at 2.60–2.70 Å, Zn–Sb 1.9 per nm² at 2.75 Å, Y–Al 5.6 per nm² at 3.06–3.39 Å, Y–Sb 7.4 per nm² at 3.08–3.37 Å", "structure": {"cell_A": [[0.0, 6.165, 0.0], [-8.719, 0.0, 0.0], [0.0, 0.0, 48.0]], "symbols": "Al Sb Al Sb Al Sb Al Sb Al Sb Al Sb Al Sb Al Sb Al Sb Al Sb Al Sb Al Sb Al Sb Al Sb Al Sb Al Sb Al Sb Al Sb Al Sb Al Sb Al Sb Al Sb Y Zn Y Zn Y Zn Y Zn Y Zn Y Zn Y Zn Y Zn Y Zn Y Zn Y Zn Y Zn Y Zn Y Zn Y Zn", "substrate_atoms": 44, "positions_from_the_learned_potential_A": [[-4.37, 0.49, 7.61], [-2.18, 1.73, 6.8], [-2.18, 3.06, 9.13], [-4.36, 4.61, 9.27], [-4.36, 0.02, 11.43], [-2.18, 1.57, 11.39], [-2.18, 3.08, 13.59], [-4.36, 4.62, 13.59], [-4.36, 0.0, 15.77], [-2.18, 1.54, 15.77], [-2.18, 3.08, 17.95], [-4.36, 4.62, 17.95], [-4.36, 0.0, 20.13], [-2.18, 1.54, 20.13], [-2.18, 3.08, 22.31], [-4.36, 4.62, 22.31], [-4.35, 0.01, 24.46], [-2.17, 1.54, 24.5], [-2.18, 3.1, 26.65], [-4.36, 4.62, 26.64], [-4.47, 5.92, 28.95], [-2.21, 1.6, 28.89], [-0.01, 0.49, 7.61], [-6.54, 1.73, 6.8], [-6.54, 3.06, 9.13], [-8.72, 4.61, 9.27], [-0.0, 0.02, 11.43], [-6.54, 1.57, 11.39], [-6.54, 3.08, 13.59], [-8.72, 4.62, 13.59], [0.0, 0.0, 15.77], [-6.54, 1.54, 15.77], [-6.54, 3.08, 17.95], [0.0, 4.62, 17.95], [-8.72, 0.0, 20.13], [-6.54, 1.54, 20.13], [-6.54, 3.08, 22.31], [-8.72, 4.62, 22.31], [-0.01, 6.16, 24.47], [-6.55, 1.51, 24.45], [-6.55, 3.11, 26.56], [-0.0, 4.63, 26.67], [-8.65, 6.11, 28.91], [-6.55, 1.63, 28.76], [-1.84, 5.76, 41.2], [-1.84, 2.68, 41.14], [-0.39, 1.65, 38.7], [-3.29, 0.63, 38.75], [-1.84, 5.76, 36.22], [-1.84, 2.68, 36.22], [-0.36, 1.62, 33.75], [-3.28, 0.63, 33.59], [-1.96, 5.6, 31.14], [-1.74, 2.54, 31.44], [-4.75, 1.65, 41.2], [-4.75, 4.73, 41.14], [-3.29, 3.7, 38.7], [-6.2, 2.68, 38.75], [-4.75, 1.65, 36.22], [-4.75, 4.74, 36.22], [-3.29, 3.71, 33.78], [-6.24, 2.71, 33.66], [-4.66, 1.88, 31.16], [-4.85, 4.97, 31.33], [-7.66, 3.71, 41.2], [-7.66, 0.62, 41.14], [-6.2, 5.76, 38.7], [-0.39, 4.74, 38.75], [-7.65, 3.71, 36.22], [-7.65, 0.63, 36.22], [-6.19, 5.77, 33.74], [-0.34, 4.71, 33.65], [-7.69, 3.67, 31.0], [-7.71, 0.5, 31.34]], "relaxed_positions_A": [[-4.37, 0.49, 7.61], [-2.18, 1.73, 6.8], [-2.18, 3.06, 9.13], [-4.36, 4.61, 9.27], [-4.36, 0.02, 11.43], [-2.18, 1.57, 11.39], [-2.18, 3.08, 13.59], [-4.36, 4.62, 13.59], [-4.36, 0.0, 15.77], [-2.18, 1.54, 15.77], [-2.18, 3.08, 17.95], [-4.36, 4.62, 17.95], [-4.36, 0.0, 20.13], [-2.18, 1.54, 20.13], [-2.18, 3.08, 22.31], [-4.36, 4.62, 22.31], [-4.35, 0.01, 24.48], [-2.17, 1.55, 24.5], [-2.17, 3.08, 26.68], [-4.35, 4.63, 26.65], [-4.48, 5.9, 28.98], [-2.21, 1.58, 28.91], [-0.01, 0.49, 7.61], [-6.54, 1.73, 6.8], [-6.54, 3.06, 9.13], [-8.72, 4.61, 9.27], [-0.0, 0.02, 11.43], [-6.54, 1.57, 11.39], [-6.54, 3.08, 13.59], [-8.72, 4.62, 13.59], [0.0, 0.0, 15.77], [-6.54, 1.54, 15.77], [-6.54, 3.08, 17.95], [0.0, 4.62, 17.95], [-8.72, 0.0, 20.13], [-6.54, 1.54, 20.13], [-6.54, 3.08, 22.31], [-8.72, 4.62, 22.31], [-0.01, 6.16, 24.48], [-6.54, 1.52, 24.45], [-6.53, 3.11, 26.58], [0.0, 4.64, 26.67], [-8.65, 6.1, 28.94], [-6.54, 1.62, 28.77], [-1.85, 5.75, 41.21], [-1.85, 2.67, 41.16], [-0.39, 1.64, 38.72], [-3.3, 0.62, 38.77], [-1.85, 5.75, 36.23], [-1.85, 2.67, 36.23], [-0.38, 1.61, 33.77], [-3.31, 0.62, 33.6], [-1.95, 5.62, 31.18], [-1.8, 2.57, 31.44], [-4.75, 1.64, 41.21], [-4.75, 4.73, 41.16], [-3.3, 3.7, 38.72], [-6.2, 2.67, 38.77], [-4.75, 1.64, 36.23], [-4.75, 4.73, 36.23], [-3.29, 3.72, 33.8], [-6.24, 2.69, 33.71], [-4.67, 1.84, 31.2], [-4.82, 4.93, 31.37], [-7.66, 3.7, 41.21], [-7.66, 0.62, 41.16], [-6.2, 5.75, 38.72], [-0.39, 4.73, 38.77], [-7.66, 3.7, 36.23], [-7.66, 0.62, 36.23], [-6.19, 5.77, 33.78], [-0.32, 4.73, 33.68], [-7.69, 3.64, 31.06], [-7.69, 0.47, 31.4]], "largest_force_eV_per_A": 0.022}, "run_times": ["structure search with the learned potential PET-MAD and D3 (74 atoms): 129 s on 16 vCPUs (AMD EPYC).", "r²SCAN+rVV10 potentials and edges of a bulk crystal in our DFT code (2 atoms): 8 s on 16 vCPUs (AMD EPYC).", "HSE06 band edges of a bulk crystal in our DFT code (2 atoms): 15 s on 16 vCPUs (AMD EPYC).", "r²SCAN+rVV10 relaxation of a slab in our DFT code, 3 runs (30 to 74 atoms): 22 to 190 s each on 16 vCPUs (AMD EPYC, Intel Xeon).", "r²SCAN+rVV10 single point of a slab in our DFT code, 3 runs (30 to 74 atoms): 23 to 132 s each on 16 vCPUs (AMD EPYC)."]}